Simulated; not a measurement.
{"step": "Si2* → 2 Si*", "face": "IrAl(110)", "method": "r²SCAN+rVV10 single points in two plane-wave PAW programs, our DFT code and VASP 6.6.1 (at 600 eV, mostly on its GW or hard potentials, with real-space projectors and from a rough start in RPBE), on a saddle and the minima on its two sides, as rev-vdW-DF2 made them from a learned potential's path. They share the slab of 64 atoms, the k-mesh and the smearing. Both values are without spin, so that they can be compared. rev-vdW-DF2 found no moment at the saddle, though r²SCAN may have a lower, magnetic state. The minima needn't be the lowest states of the reactants and products, and a star marks what is adsorbed. This tests the programs, and says nothing of the functional's own error.", "bonded": {"before": "Si to 1 Al and 2 Ir; Si to 2 Al and 1 Ir", "top": "Si to 1 Al and 2 Ir; Si to 2 Al and 1 Ir", "after": "Si to 2 Al and 2 Ir (×2)"}, "top_above_the_minimum_before_it_eV": {"our DFT code": 0.139, "VASP": 0.145, "difference": "0.006 eV, 4.2% of their mean size"}, "top_above_the_minimum_after_it_eV": {"our DFT code": 0.864, "VASP": 0.857, "difference": "0.007 eV, 0.8% of their mean size"}, "run_times": ["r²SCAN+rVV10 single point on a slab in our DFT code, with a search for lower electronic states, 3 runs (66 atoms): 61 to 76 s each on 16 vCPUs (AMD EPYC)."]}